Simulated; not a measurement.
{"material": "R-3m GeSb₂Te₄(0001) on F-43m SiC(110)", "family": "junctions of semiconductors and insulators", "design": {"substrate": "SiC", "film": "GeSb2Te4", "fit": 1}, "method": "One abrupt interface between two stoichiometric slabs in vacuum, at 0 K, with the film strained to the substrate. Indices are on the axes of each space group's standard setting. Each crystal was relaxed beforehand in r²SCAN+rVV10 in VASP. The learned potential PET-MAD ranked its faces and endings, and with D3 chose the arrangement, and but for magnetic metals and some other magnets set the film's thinning and inner displacements and each slab's far face, which DFT holds as they are. r²SCAN+rVV10 in our DFT code (PAW, 480 eV, dipole correction) relaxed up to 6 Å on each side of the interface, and the same atoms of each slab alone, for up to three pairs of endings. The values are those of the pair with the highest work of separation less the cost of its two cuts, which is the potential's less what the bare slabs gain in DFT. Band edges are those of the unstrained bulk crystals in HSE06, plus any spin–orbit shift, lined up by the atoms' potentials in each slab's middle, and followed to the interface along any field there. The spin–orbit shifts of GeSb₂Te₄ are HSE06's own, on that build. They're how far the whole zone's edges move, against the mean potential, when the coupling is turned on.", "check_against_measurements": {"summary": "The valence offsets were compared with published measurements on 103 pairs, whatever face was measured, and the conduction offsets on 40, many of them derived from measured gaps. They were 0.91 and 0.93 eV off (root mean square). Half of the valence offsets were within 0.38 eV, but 19 missed by over 1 eV, and the worst by 3.9 eV. Sorted afterwards, those with a face that is said to be made neutral by a partly filled plane, or with a warning of a field, did no better than predicting no change, and those with a gap of over 6 eV were about 1.2 eV off. The work and the dipole are unchecked. About a fifth of the library was added after this comparison: most of its magnets, ordered alloys and semimetals, every crystal of over 24 atoms, and those with Pr, Nd or a noble gas.", "properties": {"valence offset": {"bar": "missed, with a mean error in a change of 0.92 eV, against a bar of 0.35 and 1.76 for predicting no change", "least_change_taken_as_resolved": "0.95 eV"}, "conduction offset": {"bar": "missed, with a mean error in a change of 0.70 eV, against a bar of 0.35 and 1.42 for predicting no change", "least_change_taken_as_resolved": "0.95 eV"}}}, "known_limit": "Our DFT code often warns that a k-mesh, which is shifted off Γ, lacks the crystal's symmetry. For 107 bulk crystals with that warning, the HSE06 gaps were within 0.1 eV of VASP's. Its effect on the slabs is untested.", "warnings": ["GeSb₂Te₄ is a small ordered cell, which stands for a crystal whose mixed atoms are usually disordered. Its gap and band edges may differ from a random one's by a few tenths of an eV.", "Nothing tests how far the two crystals would react in time, or whether this interface could be grown. Other faces, endings or oxygen contents can give very different values."], "caution": "Some of these results are doubtful; see the notes after them.", "substrate": {"formula": "SiC", "space_group": "F-43m", "lattice_lengths_A": [4.35, 4.35, 4.35], "face": "(110)", "cells_in_the_ending": 1, "outer_planes_before_relaxing": "SiC, SiC at 1.5 Å", "on_the_relaxed_bare_face": "each element's outermost atom lies at a depth of 0.0 Å for C and 0.2 Å for Si", "hse06_gap_eV": 2.22, "r2scan_rvv10_gap_without_spin_orbit_coupling_eV": 1.68, "spin_orbit_coupling_included": false, "bare_ionisation_energy_eV": 6.72, "bare_electron_affinity_eV": 4.5}, "film": {"formula": "GeSb2Te4", "space_group": "R-3m", "lattice_lengths_A": [4.26, 4.26, 41.25], "face": "(0001)", "cells_in_the_ending": 1, "outer_planes_before_relaxing": "Te, Sb at 1.7 Å", "on_the_relaxed_bare_face": "each element's outermost atom lies at a depth of 0.0 Å for Te, 1.6 Å for Sb and 5.2 Å for Ge", "note": "The lattice lengths are the unstrained crystal's, and the bare levels the strained film's.", "hse06_gap_eV": 0.12, "r2scan_rvv10_gap_without_spin_orbit_coupling_eV": 0.31, "spin_orbit_coupling_included": true, "bare_ionisation_energy_eV": 4.69, "bare_electron_affinity_eV": 4.57}, "fit": "4 cells of GeSb₂Te₄(0001) on 5 of SiC(110), with [1-210] along [001], in 66.9 Å² and 176 atoms; the film is strained by +4.2% and +2.1% in the plane and −3.8% along its normal", "values": {"valence_offset_eV": 1.42, "conduction_offset_eV": -0.68, "work_of_separation_J_per_m2": 0.76, "shortest_distance_across_A": 2.2, "interface_dipole_eV": -0.61, "alignment": "straddling (type I), with the lower conduction edge in GeSb₂Te₄ and the higher valence edge in GeSb₂Te₄"}, "standard_errors": {}, "definitions": {"valence_offset_eV": "The film's valence edge less the substrate's.", "conduction_offset_eV": "The film's conduction edge less the substrate's.", "work_of_separation_J_per_m2": "The energy to part the interface into two relaxed slabs, with the film still strained.", "shortest_distance_across_A": "The shortest distance between an atom of the substrate and one of the film.", "interface_dipole_eV": "How far joining raises the film's levels against the substrate's, from where a common vacuum level puts them."}, "search": ["the learned potential PET-MAD, with D3's dispersion, relaxed 32 placings, and has a work of separation of 0.78 J/m² for this one", "SiC ends, before relaxing and in one cell of its face, in SiC, SiC at 1.5 Å", "GeSb₂Te₄ ends, before relaxing and in one cell of its face, in Te, Sb at 1.7 Å"], "other_endings": [], "bonding": "shortest distance across 2.20 Å (Te–C, the film's atom first); contacts within 1.17 times their covalent radii and 0.7 Å of both atoms' shortest: Te–C 1.5 per nm² at 2.20 Å, Sb–C 1.5 per nm² at 2.29 Å, Sb–Si 1.5 per nm² at 2.62 Å, Te–Si 4.5 per nm² at 2.62–2.76 Å", "structure": {"cell_A": [[0.0, 4.35, 0.0], [-15.381, 0.0, 0.0], [0.0, 0.0, 56.0]], "symbols": "Si C Si C Si C Si C Si C Si C Si C Si C Si C Si C Si C Si C Si C Si C Si C Si C Si C Si C Si C Si C Si C Si C Si C Si C Si C Si C Si C Si C Si C Si C Si C Si C Si C Si C Si C Si C Si C Si C Si C Si C Si C Si C Si C Si C Si C Si C Si C Si C Si C Si C Si C Si C Si C Si C Si C Si C Si C Si C Si C Si C Te Sb Te Ge Te Sb Te Te Sb Te Ge Te Sb Te Te Sb Te Ge Te Sb Te Te Sb Te Ge Te Sb Te Te Sb Te Ge Te Sb Te Te Sb Te Ge Te Sb Te Te Sb Te Ge Te Sb Te Te Sb Te Ge Te Sb Te", "substrate_atoms": 120, "positions_from_the_learned_potential_A": [[-10.77, 1.95, 6.78], [-12.31, 1.13, 6.54], [-12.31, 0.0, 8.01], [-10.77, 3.29, 8.05], [-10.77, 2.17, 9.62], [-12.31, 1.08, 9.59], [-12.31, 0.0, 11.14], [-10.77, 3.27, 11.14], [-10.77, 2.18, 12.67], [-12.3, 1.09, 12.67], [-12.3, 0.0, 14.21], [-10.77, 3.26, 14.21], [-10.77, 2.18, 15.75], [-12.3, 1.09, 15.75], [-12.3, 0.0, 17.29], [-10.77, 3.26, 17.29], [-10.76, 2.17, 18.81], [-12.3, 1.09, 18.8], [-12.29, 4.33, 20.3], [-10.76, 3.25, 20.34], [-10.78, 2.17, 21.9], [-12.31, 1.1, 21.81], [-12.3, 4.32, 23.27], [-10.83, 3.3, 23.33], [-7.69, 1.95, 6.78], [-9.23, 1.13, 6.54], [-9.23, 0.0, 8.01], [-7.69, 3.29, 8.05], [-7.69, 2.17, 9.62], [-9.23, 1.08, 9.59], [-9.23, 0.0, 11.14], [-7.69, 3.27, 11.14], [-7.69, 2.18, 12.67], [-9.23, 1.09, 12.67], [-9.23, 0.0, 14.21], [-7.69, 3.26, 14.21], [-7.69, 2.18, 15.75], [-9.23, 1.09, 15.75], [-9.23, 0.0, 17.29], [-7.69, 3.26, 17.29], [-7.69, 2.18, 18.83], [-9.22, 1.09, 18.83], [-9.23, 0.0, 20.38], [-7.69, 3.27, 20.37], [-7.7, 2.19, 21.94], [-9.23, 1.1, 21.96], [-9.27, 4.19, 23.39], [-7.68, 3.3, 23.41], [-4.62, 1.95, 6.78], [-6.15, 1.13, 6.54], [-6.15, 0.0, 8.01], [-4.62, 3.29, 8.05], [-4.62, 2.17, 9.62], [-6.15, 1.08, 9.59], [-6.15, 0.0, 11.14], [-4.62, 3.27, 11.14], [-4.61, 2.18, 12.67], [-6.15, 1.09, 12.67], [-6.15, 0.0, 14.21], [-4.61, 3.26, 14.21], [-4.61, 2.18, 15.75], [-6.15, 1.09, 15.75], [-6.15, 0.0, 17.29], [-4.61, 3.26, 17.29], [-4.62, 2.18, 18.83], [-6.15, 1.09, 18.83], [-6.15, 0.01, 20.37], [-4.61, 3.27, 20.37], [-4.62, 2.2, 21.95], [-6.16, 1.13, 21.9], [-6.16, 4.29, 23.35], [-4.64, 3.33, 23.38], [-1.54, 1.95, 6.78], [-3.08, 1.13, 6.54], [-3.08, 0.0, 8.01], [-1.54, 3.29, 8.05], [-1.54, 2.17, 9.62], [-3.08, 1.08, 9.59], [-3.08, 0.0, 11.14], [-1.54, 3.27, 11.14], [-1.54, 2.18, 12.67], [-3.08, 1.09, 12.67], [-3.08, 0.0, 14.21], [-1.54, 3.26, 14.21], [-1.54, 2.18, 15.75], [-3.08, 1.09, 15.75], [-3.08, 0.0, 17.29], [-1.54, 3.26, 17.29], [-1.54, 2.18, 18.83], [-3.08, 1.09, 18.84], [-3.08, 0.0, 20.38], [-1.54, 3.26, 20.39], [-1.52, 2.15, 21.95], [-3.07, 1.11, 21.94], [-3.11, 4.26, 23.38], [-1.51, 3.31, 23.41], [-13.85, 1.95, 6.78], [-0.0, 1.13, 6.54], [-0.0, 0.0, 8.01], [-13.84, 3.29, 8.05], [-13.84, 2.17, 9.62], [-0.0, 1.08, 9.59], [-0.0, 0.0, 11.14], [-13.84, 3.27, 11.14], [-13.84, 2.18, 12.67], [0.0, 1.09, 12.67], [-15.38, 0.0, 14.21], [-13.84, 3.26, 14.21], [-13.84, 2.18, 15.75], [-15.38, 1.09, 15.75], [0.0, 0.0, 17.29], [-13.84, 3.26, 17.29], [-13.84, 2.17, 18.8], [-0.01, 1.09, 18.83], [-0.01, 4.34, 20.35], [-13.85, 3.27, 20.31], [-13.83, 2.15, 21.8], [-15.35, 1.09, 21.91], [-15.33, 4.27, 23.38], [-13.79, 3.22, 23.32], [-8.88, 2.13, 49.46], [-10.2, 4.32, 47.82], [-11.48, 2.13, 45.86], [-8.97, 2.14, 44.23], [-10.23, 4.3, 42.58], [-7.69, 4.32, 40.63], [-8.96, 2.13, 39.0], [-10.21, 4.31, 36.23], [-11.51, 2.14, 34.6], [-8.93, 2.13, 32.65], [-10.25, 4.32, 31.0], [-7.6, 0.05, 29.48], [-8.66, 2.13, 27.33], [-9.99, 0.12, 25.91], [-5.04, 4.3, 49.46], [-6.35, 2.14, 47.82], [-7.63, 4.31, 45.86], [-5.12, 4.32, 44.23], [-6.38, 2.13, 42.58], [-3.85, 2.14, 40.63], [-5.12, 4.3, 39.0], [-6.36, 2.13, 36.23], [-7.67, 4.32, 34.6], [-5.09, 4.3, 32.65], [-6.41, 2.14, 31.0], [-3.92, 1.94, 29.35], [-5.24, 0.09, 27.53], [-6.42, 1.86, 25.47], [-1.19, 2.13, 49.46], [-2.51, 4.32, 47.82], [-3.79, 2.13, 45.86], [-1.28, 2.14, 44.23], [-2.54, 4.3, 42.58], [-0.0, 4.32, 40.63], [-1.27, 2.13, 39.0], [-2.52, 4.31, 36.23], [-3.82, 2.14, 34.6], [-1.24, 2.13, 32.65], [-2.56, 4.32, 31.0], [-15.27, 4.28, 29.31], [-0.93, 3.29, 25.64], [-2.97, 0.93, 25.74], [-12.73, 4.3, 49.46], [-14.04, 2.14, 47.82], [-15.32, 4.31, 45.86], [-12.81, 4.32, 44.23], [-14.07, 2.13, 42.58], [-11.54, 2.14, 40.63], [-12.81, 4.3, 39.0], [-14.05, 2.13, 36.23], [-15.36, 4.32, 34.6], [-12.78, 4.3, 32.65], [-14.1, 2.14, 31.0], [-11.56, 2.09, 29.2], [-12.94, 4.31, 27.7], [-13.32, 1.83, 24.98]], "relaxed_positions_A": [[-10.77, 1.95, 6.78], [-12.31, 1.13, 6.54], [-12.31, 0.0, 8.01], [-10.77, 3.29, 8.05], [-10.77, 2.17, 9.62], [-12.31, 1.08, 9.59], [-12.31, 0.0, 11.14], [-10.77, 3.27, 11.14], [-10.77, 2.18, 12.67], [-12.3, 1.09, 12.67], [-12.3, 0.0, 14.21], [-10.77, 3.26, 14.21], [-10.77, 2.18, 15.75], [-12.3, 1.09, 15.75], [-12.3, 0.0, 17.29], [-10.77, 3.26, 17.29], [-10.76, 2.17, 18.82], [-12.3, 1.09, 18.81], [-12.29, 4.34, 20.32], [-10.76, 3.25, 20.35], [-10.78, 2.18, 21.92], [-12.31, 1.1, 21.83], [-12.3, 4.32, 23.29], [-10.82, 3.3, 23.37], [-7.69, 1.95, 6.78], [-9.23, 1.13, 6.54], [-9.23, 0.0, 8.01], [-7.69, 3.29, 8.05], [-7.69, 2.17, 9.62], [-9.23, 1.08, 9.59], [-9.23, 0.0, 11.14], [-7.69, 3.27, 11.14], [-7.69, 2.18, 12.67], [-9.23, 1.09, 12.67], [-9.23, 0.0, 14.21], [-7.69, 3.26, 14.21], [-7.69, 2.18, 15.75], [-9.23, 1.09, 15.75], [-9.23, 0.0, 17.29], [-7.69, 3.26, 17.29], [-7.69, 2.18, 18.83], [-9.23, 1.09, 18.83], [-9.23, 0.0, 20.38], [-7.69, 3.27, 20.37], [-7.69, 2.19, 21.94], [-9.23, 1.11, 21.96], [-9.25, 4.2, 23.39], [-7.67, 3.3, 23.43], [-4.62, 1.95, 6.78], [-6.15, 1.13, 6.54], [-6.15, 0.0, 8.01], [-4.62, 3.29, 8.05], [-4.62, 2.17, 9.62], [-6.15, 1.08, 9.59], [-6.15, 0.0, 11.14], [-4.62, 3.27, 11.14], [-4.61, 2.18, 12.67], [-6.15, 1.09, 12.67], [-6.15, 0.0, 14.21], [-4.61, 3.26, 14.21], [-4.61, 2.18, 15.75], [-6.15, 1.09, 15.75], [-6.15, 0.0, 17.29], [-4.61, 3.26, 17.29], [-4.61, 2.18, 18.83], [-6.15, 1.09, 18.83], [-6.15, 0.0, 20.37], [-4.61, 3.26, 20.37], [-4.62, 2.2, 21.95], [-6.16, 1.13, 21.9], [-6.17, 4.3, 23.32], [-4.65, 3.31, 23.42], [-1.54, 1.95, 6.78], [-3.08, 1.13, 6.54], [-3.08, 0.0, 8.01], [-1.54, 3.29, 8.05], [-1.54, 2.17, 9.62], [-3.08, 1.08, 9.59], [-3.08, 0.0, 11.14], [-1.54, 3.27, 11.14], [-1.54, 2.18, 12.67], [-3.08, 1.09, 12.67], [-3.08, 0.0, 14.21], [-1.54, 3.26, 14.21], [-1.54, 2.18, 15.75], [-3.08, 1.09, 15.75], [-3.08, 0.0, 17.29], [-1.54, 3.26, 17.29], [-1.54, 2.18, 18.84], [-3.08, 1.09, 18.84], [-3.08, -0.0, 20.39], [-1.54, 3.25, 20.4], [-1.53, 2.15, 21.96], [-3.08, 1.1, 21.95], [-3.11, 4.26, 23.4], [-1.52, 3.3, 23.43], [-13.85, 1.95, 6.78], [-0.0, 1.13, 6.54], [-0.0, 0.0, 8.01], [-13.84, 3.29, 8.05], [-13.84, 2.17, 9.62], [-0.0, 1.08, 9.59], [-0.0, 0.0, 11.14], [-13.84, 3.27, 11.14], [-13.84, 2.18, 12.67], [0.0, 1.09, 12.67], [-15.38, 0.0, 14.21], [-13.84, 3.26, 14.21], [-13.84, 2.18, 15.75], [-15.38, 1.09, 15.75], [0.0, 0.0, 17.29], [-13.84, 3.26, 17.29], [-13.85, 2.17, 18.81], [-0.01, 1.09, 18.83], [-0.01, 4.34, 20.36], [-13.85, 3.27, 20.33], [-13.83, 2.15, 21.82], [-15.36, 1.09, 21.92], [-15.34, 4.29, 23.4], [-13.79, 3.23, 23.34], [-8.89, 2.08, 49.48], [-10.21, 4.27, 47.85], [-11.49, 2.08, 45.89], [-8.98, 2.1, 44.26], [-10.24, 4.26, 42.6], [-7.71, 4.27, 40.66], [-8.97, 2.08, 39.03], [-10.22, 4.26, 36.25], [-11.53, 2.09, 34.62], [-8.95, 2.08, 32.68], [-10.26, 4.27, 31.03], [-7.65, 0.01, 29.53], [-8.61, 2.1, 27.34], [-9.97, 0.09, 25.92], [-5.05, 4.26, 49.48], [-6.37, 2.1, 47.85], [-7.64, 4.26, 45.89], [-5.14, 4.27, 44.26], [-6.39, 2.08, 42.6], [-3.86, 2.1, 40.66], [-5.13, 4.26, 39.03], [-6.38, 2.08, 36.25], [-7.68, 4.27, 34.62], [-5.1, 4.25, 32.68], [-6.42, 2.1, 31.03], [-3.92, 1.92, 29.42], [-5.22, 0.13, 27.51], [-6.41, 1.94, 25.44], [-1.2, 2.08, 49.48], [-2.52, 4.27, 47.85], [-3.8, 2.08, 45.89], [-1.29, 2.1, 44.26], [-2.55, 4.26, 42.6], [-0.01, 4.27, 40.66], [-1.28, 2.08, 39.03], [-2.53, 4.26, 36.25], [-3.84, 2.09, 34.62], [-1.26, 2.08, 32.68], [-2.57, 4.27, 31.03], [-15.28, 4.24, 29.33], [-0.9, 3.31, 25.64], [-2.93, 0.94, 25.81], [-12.74, 4.26, 49.48], [-14.06, 2.1, 47.85], [-15.34, 4.26, 45.89], [-12.83, 4.27, 44.26], [-14.09, 2.08, 42.6], [-11.55, 2.1, 40.66], [-12.82, 4.26, 39.03], [-14.07, 2.08, 36.25], [-15.37, 4.27, 34.62], [-12.79, 4.25, 32.68], [-14.11, 2.1, 31.03], [-11.54, 2.04, 29.34], [-12.9, 4.29, 27.82], [-13.38, 1.85, 25.0]], "largest_force_eV_per_A": 0.038}, "notes_on_the_results": {"warnings": ["Spin–orbit coupling may close or invert GeSb₂Te₄'s gap, so its edges may be out by a few tenths of an eV.", "The joined cell has next to no gap in r²SCAN, so the offsets depend on how the states there are filled.", "The joined cell has rearranged, moving an atom of Sb in GeSb₂Te₄ by 2.2 Å, and another search could end elsewhere.", "The crystals have begun to react or mix, and the values include that. These atoms have lost at least half of their shortest bonds to their own crystal, and are bonded to the other: 1 Sb of GeSb₂Te₄ (from Te to C).", "The comparison with measurements had no search of the whole zone, and took every spin–orbit shift from r²SCAN, so it doesn't test how the edges of GeSb₂Te₄ are found here."]}, "run_times": ["structure search with the learned potential PET-MAD and D3 (176 atoms): 533 s on 16 vCPUs (AMD EPYC).", "r²SCAN+rVV10 potentials and edges of a bulk crystal in our DFT code, 2 runs (2 to 7 atoms): 6 to 18 s each on 16 vCPUs (Intel Xeon).", "HSE06 band edges of a bulk crystal in our DFT code, 2 runs (2 to 7 atoms): 8 to 31 s each on 16 vCPUs (AMD EPYC, Intel Xeon).", "r²SCAN+rVV10 relaxation of a slab in our DFT code, 3 runs (56 to 176 atoms): 54 to 749 s each on 16 vCPUs (AMD EPYC).", "r²SCAN+rVV10 single point of a slab in our DFT code, 3 runs (56 to 176 atoms): 40 to 352 s each on 16 vCPUs (AMD EPYC).", "HSE06 band edges of SiC, at listed points and over the zone, in our DFT code (2 atoms): 7 s on 16 vCPUs (Intel Xeon).", "HSE06 band edges of GeSb₂Te₄, at listed points and over the zone, in our DFT code (7 atoms): 35 s on 16 vCPUs (Intel Xeon).", "HSE06 band edges of GeSb₂Te₄ over the zone, without and with spin–orbit coupling, each started from r²SCAN, in our DFT code (7 atoms): 131 s on 16 vCPUs (Intel Xeon)."]}